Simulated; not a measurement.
{"material": "P-43m Cu₃NbSe₄(110) on P-4m2 InGaSb₂(100) [zincblende (110)]", "family": "junctions of semiconductors and insulators", "design": {"substrate": "InGaSb2", "film": "Cu3NbSe4", "fit": 1}, "method": "One abrupt interface between two stoichiometric slabs in vacuum, at 0 K, with the film strained to the substrate. Indices are on the axes of each space group's standard setting. Each crystal was relaxed beforehand in r²SCAN+rVV10 in VASP. The learned potential PET-MAD ranked its faces and endings, and with D3 chose the arrangement, and but for magnetic metals and some other magnets set the film's thinning and inner displacements and each slab's far face, which DFT holds as they are. r²SCAN+rVV10 in our DFT code (PAW, 480 eV, dipole correction) relaxed up to 6 Å on each side of the interface, and the same atoms of each slab alone, for up to three pairs of endings. The values are those of the pair with the highest work of separation less the cost of its two cuts, which is the potential's less what the bare slabs gain in DFT. That pair's bare film is then compared, by its shape, with a table, made once beforehand, of the substrates that this library's calculations relaxed for the same cut of its face. Here the most like of them lies clearly above the lowest in a cell that tiles this one, of those with no more paired anions. So the film is also started from that lowest slab, strained to fit, and relaxed and run in the same way as the search's. It ends 0.14 J/m² lower, so the work of separation, the film's bare levels and the dipole are that film's. The field that carries the film's band edges to the interface in the joined cell is still fitted with the search's own film. Band edges are those of the unstrained bulk crystals in HSE06, plus any spin–orbit shift, lined up by the atoms' potentials in each slab's middle, and followed to the interface along any field there. The spin–orbit shifts of InGaSb₂ are HSE06's own, on that build. They're how far the whole zone's edges move, against the mean potential, when the coupling is turned on. The spin–orbit shifts of Cu₃NbSe₄ are from r²SCAN in VASP.", "check_against_measurements": {"summary": "The valence offsets were compared with published measurements on 103 pairs, whatever face was measured, and the conduction offsets on 40, many of them derived from measured gaps. They were 0.91 and 0.93 eV off (root mean square). Half of the valence offsets were within 0.38 eV, but 19 missed by over 1 eV, and the worst by 3.9 eV. Sorted afterwards, those with a face that is said to be made neutral by a partly filled plane, or with a warning of a field, did no better than predicting no change, and those with a gap of over 6 eV were about 1.2 eV off. The work and the dipole are unchecked. About a fifth of the library was added after this comparison: most of its magnets, ordered alloys and semimetals, every crystal of over 24 atoms, and those with Pr, Nd or a noble gas.", "properties": {"valence offset": {"bar": "missed, with a mean error in a change of 0.92 eV, against a bar of 0.35 and 1.76 for predicting no change", "least_change_taken_as_resolved": "0.95 eV"}, "conduction offset": {"bar": "missed, with a mean error in a change of 0.70 eV, against a bar of 0.35 and 1.42 for predicting no change", "least_change_taken_as_resolved": "0.95 eV"}}}, "warnings": ["Under this face, InGaSb₂'s ordered cell has planes with unlike shares of In and Ga, where a random alloy's are alike. So its bare levels and the values belong to this ordering and ending, and needn't be the alloy's.", "InGaSb₂ is a small ordered cell, which stands for a crystal whose mixed atoms are usually disordered. Its gap and band edges may differ from a random one's by a few tenths of an eV.", "Nothing tests how far the two crystals would react in time, or whether this interface could be grown. Other faces, endings or oxygen contents can give very different values."], "caution": "Some of these results are doubtful; see the notes after them.", "substrate": {"formula": "InGaSb2", "space_group": "P-4m2", "lattice_lengths_A": [4.445, 4.445, 6.388], "face": "(100)", "cells_in_the_ending": 1, "outer_planes_before_relaxing": "InSb, GaSb at 2.2 Å", "on_the_relaxed_bare_face": "each element's outermost atom lies at a depth of 0.0 Å for Sb, 0.7 Å for In and 2.4 Å for Ga", "hse06_gap_eV": 0.08, "r2scan_rvv10_gap_without_spin_orbit_coupling_eV": 0.06, "spin_orbit_coupling_included": true, "bare_ionisation_energy_eV": 4.41, "bare_electron_affinity_eV": 4.33}, "film": {"formula": "Cu3NbSe4", "space_group": "P-43m", "lattice_lengths_A": [5.622, 5.622, 5.622], "face": "(110)", "cells_in_the_ending": 1, "outer_planes_before_relaxing": "CuSe, CuNbSe₂ at 2.0 Å (the cut goes through a plane of Cu₂Se₂, and leaves it partly filled, with CuSe)", "on_the_relaxed_bare_face": "each element's outermost atom lies at a depth of 0.0 Å for Se, 1.9 Å for Nb and 2.0 Å for Cu", "note": "The lattice lengths are the unstrained crystal's, and the bare levels the strained film's.", "hse06_gap_eV": 2.15, "r2scan_rvv10_gap_without_spin_orbit_coupling_eV": 1.51, "spin_orbit_coupling_included": true, "bare_ionisation_energy_eV": 7.13, "bare_electron_affinity_eV": 4.98}, "fit": "2 cells of Cu₃NbSe₄(110) on 3 of InGaSb₂(100), with [1-10] along [011], in 85.2 Å² and 156 atoms; the film is strained by −1.6% and −3.2% in the plane and +1.9% along its normal", "values": {"valence_offset_eV": -1.12, "conduction_offset_eV": 0.94, "work_of_separation_J_per_m2": 0.48, "shortest_distance_across_A": 2.47, "interface_dipole_eV": null, "alignment": "straddling (type I), with the lower conduction edge in InGaSb₂ and the higher valence edge in InGaSb₂"}, "standard_errors": {"valence_offset_eV": 0.01, "conduction_offset_eV": 0.01, "work_of_separation_J_per_m2": 0.01, "shortest_distance_across_A": 0.01, "interface_dipole_eV": null}, "definitions": {"valence_offset_eV": "The film's valence edge less the substrate's.", "conduction_offset_eV": "The film's conduction edge less the substrate's.", "work_of_separation_J_per_m2": "The energy to part the interface into two relaxed slabs, with the film still strained.", "shortest_distance_across_A": "The shortest distance between an atom of the substrate and one of the film.", "interface_dipole_eV": "How far joining raises the film's levels against the substrate's, from where a common vacuum level puts them.", "standard_errors": "Rough allowances for tied endings or joined cells, a field in a slab, charge in r²SCAN's bands or a semimetal's gap on the k-mesh. They aren't statistical, and leave out the method's own error."}, "search": ["the learned potential PET-MAD, with D3's dispersion, relaxed 32 placings of 2 pairs of endings, and has a work of separation of 0.62 J/m² for this one, against its own bare slabs", "InGaSb₂ ends, before relaxing and in one cell of its face, in InSb, GaSb at 2.2 Å", "Cu₃NbSe₄ ends, before relaxing and in one cell of its face, in CuSe, CuNbSe₂ at 2.0 Å (the cut goes through a plane of Cu₂Se₂, and leaves it partly filled, with CuSe)", "InGaSb₂'s indices are on its ordered cell's axes, and its (100) is the (110) face of its parent zincblende"], "other_endings": ["with InGaSb₂ ending in GaSb, InSb at 2.2 Å, the search's own cells rank 0.03 J/m² behind in the same DFT, and that pair was taken no further", "another pair of endings ties with the first, in this ranking or in the potential's alone, so its values could have come first"], "bonding": "shortest distance across 2.47 Å (Cu–Sb, the film's atom first); contacts within 1.17 times their covalent radii and 0.7 Å of both atoms' shortest: Cu–Sb 2.3 per nm² at 2.47–2.56 Å, Cu–In 1.2 per nm² at 2.66 Å, Se–In 2.3 per nm² at 2.74–2.89 Å", "structure": {"cell_A": [[4.445, 6.388, 0.0], [-8.889, 6.388, 0.0], [0.0, 0.0, 60.48]], "symbols": "Ga Sb In Sb Ga Sb In Sb Ga Sb In Sb Ga Sb In Sb Ga Sb In Sb Ga Sb In Sb Ga Sb In Sb Ga Sb In Sb Ga Sb In Sb Ga Sb In Sb Ga Sb In Sb Ga Sb In Sb Ga Sb In Sb Ga Sb In Sb Ga Sb In Sb Se Cu Cu Nb Se Se Se Cu Cu Se Cu Nb Se Se Se Cu Cu Se Cu Nb Se Se Se Cu Cu Se Cu Nb Se Se Se Cu Cu Se Cu Nb Se Se Se Cu Cu Se Cu Nb Se Se Cu Se Se Cu Cu Nb Se Se Se Cu Cu Se Cu Nb Se Se Se Cu Cu Se Cu Nb Se Se Se Cu Cu Se Cu Nb Se Se Se Cu Cu Se Cu Nb Se Se Se Cu Cu Se Cu Nb Se Se Cu Se", "substrate_atoms": 60, "positions_from_the_learned_potential_A": [[-2.23, 9.15, 7.89], [-4.45, 7.95, 7.03], [-4.44, 6.47, 9.46], [-2.22, 11.12, 9.62], [-2.22, 9.58, 11.79], [-4.44, 8.1, 11.79], [-4.44, 6.39, 14.01], [-2.22, 11.07, 14.01], [-2.22, 9.58, 16.23], [-4.44, 8.1, 16.23], [-4.44, 6.39, 18.46], [-2.22, 11.07, 18.46], [-2.22, 9.58, 20.68], [-4.44, 8.1, 20.68], [-4.48, 6.4, 22.93], [-2.24, 11.02, 22.92], [-2.31, 9.67, 25.26], [-4.48, 8.07, 25.18], [-4.66, 5.93, 27.0], [-2.39, 10.75, 27.67], [-6.67, 9.15, 7.89], [-0.0, 1.56, 7.03], [0.0, 0.08, 9.46], [2.22, 4.74, 9.62], [2.22, 3.19, 11.79], [0.0, 1.71, 11.79], [0.0, 0.0, 14.01], [2.22, 4.68, 14.01], [2.22, 3.19, 16.23], [0.0, 1.71, 16.23], [0.0, 0.0, 18.46], [2.22, 4.68, 18.46], [2.22, 3.19, 20.68], [0.0, 1.71, 20.68], [-4.43, 12.76, 22.89], [2.21, 4.7, 22.88], [2.26, 3.25, 25.13], [0.08, 1.71, 25.08], [-4.35, 12.69, 27.23], [2.21, 4.74, 27.33], [-2.23, 2.76, 7.89], [-0.0, 7.95, 7.03], [0.0, 6.47, 9.46], [-2.22, 4.74, 9.62], [-2.22, 3.19, 11.79], [-0.0, 8.1, 11.79], [-0.0, 6.39, 14.01], [-2.22, 4.68, 14.01], [-2.22, 3.19, 16.23], [-0.0, 8.1, 16.23], [-0.0, 6.39, 18.46], [-2.22, 4.68, 18.46], [-2.22, 3.19, 20.68], [-0.0, 8.1, 20.68], [0.0, 6.44, 22.94], [-2.22, 4.71, 22.85], [-2.12, 3.18, 25.02], [-0.02, 8.22, 25.13], [-0.14, 6.16, 27.0], [-2.38, 4.36, 27.36], [-2.08, 8.96, 53.45], [-4.45, 3.41, 52.91], [1.2, 6.36, 51.43], [-1.05, 7.91, 51.45], [-3.14, 2.4, 51.28], [-1.06, 5.51, 51.46], [-4.41, 5.53, 49.37], [-2.09, 6.26, 49.42], [0.04, 9.5, 49.36], [-2.21, 8.68, 49.43], [-1.04, 3.14, 47.37], [-3.28, 4.73, 47.36], [-0.98, 5.56, 47.36], [1.15, 8.67, 47.37], [-2.18, 8.73, 45.33], [0.1, 9.5, 45.33], [-2.12, 6.31, 45.35], [-4.4, 5.53, 45.34], [1.18, 6.33, 43.32], [-1.05, 7.92, 43.31], [-3.2, 2.37, 43.31], [-1.07, 5.47, 43.32], [-4.4, 5.54, 41.28], [-2.12, 6.31, 41.28], [0.1, 9.51, 41.3], [-2.18, 8.73, 41.29], [-1.04, 3.14, 39.27], [-3.28, 4.73, 39.26], [-0.98, 5.56, 39.26], [1.15, 8.67, 39.26], [-2.18, 8.73, 37.23], [0.1, 9.5, 37.23], [-2.12, 6.31, 37.24], [-4.4, 5.53, 37.24], [1.18, 6.33, 35.21], [-1.05, 7.92, 35.21], [-3.2, 2.37, 35.21], [-1.07, 5.47, 35.21], [-4.3, 5.59, 33.24], [-2.01, 6.28, 33.17], [-4.34, 3.16, 33.13], [-2.18, 8.72, 33.19], [-1.34, 2.94, 31.19], [-3.28, 4.94, 31.11], [-0.83, 5.34, 31.27], [0.79, 8.93, 30.9], [-1.65, 6.03, 29.15], [-3.92, 6.77, 29.51], [2.37, 5.76, 53.45], [-0.01, 0.22, 52.91], [-3.25, 9.55, 51.43], [-5.5, 11.11, 51.45], [-7.59, 5.59, 51.28], [-5.51, 8.7, 51.46], [0.03, 2.34, 49.37], [-6.54, 9.45, 49.42], [-4.41, 12.69, 49.36], [2.24, 5.48, 49.43], [-5.49, 6.33, 47.37], [-7.72, 7.92, 47.36], [-5.42, 8.76, 47.36], [-3.29, 11.86, 47.37], [2.26, 5.54, 45.33], [-4.34, 12.7, 45.33], [-6.57, 9.51, 45.35], [0.04, 2.34, 45.34], [-3.26, 9.53, 43.32], [-5.5, 11.12, 43.31], [-7.64, 5.56, 43.31], [-5.52, 8.67, 43.32], [0.04, 2.34, 41.28], [-6.57, 9.5, 41.28], [-4.35, 12.7, 41.3], [2.26, 5.53, 41.29], [-5.49, 6.33, 39.27], [-7.72, 7.92, 39.26], [-5.42, 8.76, 39.26], [-3.29, 11.86, 39.26], [2.26, 5.54, 37.23], [-4.34, 12.7, 37.23], [-6.57, 9.51, 37.24], [0.04, 2.34, 37.24], [-3.26, 9.53, 35.21], [-5.5, 11.12, 35.21], [-7.64, 5.56, 35.21], [-5.52, 8.67, 35.21], [-0.15, 2.23, 33.19], [2.08, 3.13, 33.29], [-4.31, 12.61, 33.19], [2.24, 5.54, 33.21], [-5.38, 6.72, 31.44], [-7.85, 7.86, 31.19], [-5.72, 9.11, 31.16], [-7.47, 5.49, 31.28], [1.84, 3.17, 29.22], [-0.22, 2.0, 29.14]], "relaxed_positions_A": [[-2.23, 9.15, 7.89], [-4.45, 7.95, 7.03], [-4.44, 6.47, 9.46], [-2.22, 11.12, 9.62], [-2.22, 9.58, 11.79], [-4.44, 8.1, 11.79], [-4.44, 6.39, 14.01], [-2.22, 11.07, 14.01], [-2.22, 9.58, 16.23], [-4.44, 8.1, 16.23], [-4.44, 6.39, 18.46], [-2.22, 11.07, 18.46], [-2.22, 9.58, 20.68], [-4.44, 8.1, 20.68], [-4.49, 6.4, 22.92], [-2.22, 11.01, 22.92], [-2.31, 9.66, 25.24], [-4.47, 8.05, 25.19], [-4.67, 5.91, 27.0], [-2.4, 10.72, 27.67], [-6.67, 9.15, 7.89], [-0.0, 1.56, 7.03], [0.0, 0.08, 9.46], [2.22, 4.74, 9.62], [2.22, 3.19, 11.79], [0.0, 1.71, 11.79], [0.0, 0.0, 14.01], [2.22, 4.68, 14.01], [2.22, 3.19, 16.23], [0.0, 1.71, 16.23], [0.0, 0.0, 18.46], [2.22, 4.68, 18.46], [2.22, 3.19, 20.68], [0.0, 1.71, 20.68], [-4.41, 12.75, 22.87], [2.22, 4.7, 22.89], [2.27, 3.23, 25.1], [0.1, 1.68, 25.09], [-4.36, 12.66, 27.23], [2.22, 4.69, 27.33], [-2.23, 2.76, 7.89], [-0.0, 7.95, 7.03], [0.0, 6.47, 9.46], [-2.22, 4.74, 9.62], [-2.22, 3.19, 11.79], [0.0, 8.1, 11.79], [0.0, 6.39, 14.01], [-2.22, 4.68, 14.01], [-2.22, 3.19, 16.23], [0.0, 8.1, 16.23], [0.0, 6.39, 18.46], [-2.22, 4.68, 18.46], [-2.22, 3.19, 20.68], [0.0, 8.1, 20.68], [0.01, 6.44, 22.95], [-2.22, 4.73, 22.84], [-2.06, 3.19, 24.97], [0.0, 8.23, 25.17], [-0.13, 6.12, 26.99], [-2.39, 4.31, 27.33], [-2.1, 8.98, 53.48], [-4.48, 3.44, 52.94], [1.17, 6.38, 51.46], [-1.08, 7.94, 51.48], [-3.17, 2.42, 51.31], [-1.09, 5.53, 51.5], [-4.44, 5.56, 49.41], [-2.12, 6.28, 49.45], [0.01, 9.52, 49.39], [-2.23, 8.7, 49.46], [-1.07, 3.16, 47.4], [-3.3, 4.75, 47.4], [-1.0, 5.59, 47.4], [1.13, 8.69, 47.4], [-2.21, 8.75, 45.36], [0.08, 9.53, 45.36], [-2.15, 6.33, 45.38], [-4.43, 5.56, 45.38], [1.16, 6.36, 43.35], [-1.08, 7.95, 43.34], [-3.22, 2.39, 43.34], [-1.1, 5.5, 43.35], [-4.43, 5.56, 41.31], [-2.15, 6.33, 41.31], [0.07, 9.53, 41.33], [-2.21, 8.75, 41.32], [-1.07, 3.16, 39.3], [-3.3, 4.75, 39.29], [-1.0, 5.59, 39.29], [1.13, 8.69, 39.3], [-2.21, 8.75, 37.26], [0.08, 9.53, 37.26], [-2.15, 6.33, 37.28], [-4.43, 5.56, 37.27], [1.16, 6.36, 35.25], [-1.08, 7.95, 35.24], [-3.22, 2.39, 35.24], [-1.1, 5.5, 35.24], [-4.32, 5.63, 33.28], [-2.03, 6.3, 33.19], [-4.38, 3.21, 33.18], [-2.2, 8.75, 33.22], [-1.31, 2.97, 31.18], [-3.28, 4.96, 31.15], [-0.83, 5.37, 31.29], [0.81, 8.96, 30.97], [-1.67, 5.96, 29.15], [-3.92, 6.75, 29.5], [2.34, 5.78, 53.48], [-0.03, 0.24, 52.94], [-3.27, 9.57, 51.46], [-5.52, 11.13, 51.48], [-7.61, 5.61, 51.31], [-5.53, 8.72, 51.5], [0.01, 2.36, 49.41], [-6.56, 9.48, 49.45], [-4.43, 12.72, 49.39], [2.21, 5.51, 49.46], [-5.51, 6.36, 47.4], [-7.74, 7.95, 47.4], [-5.45, 8.78, 47.4], [-3.32, 11.88, 47.4], [2.24, 5.56, 45.36], [-4.37, 12.72, 45.36], [-6.59, 9.53, 45.38], [0.02, 2.36, 45.38], [-3.29, 9.55, 43.35], [-5.52, 11.14, 43.34], [-7.67, 5.59, 43.34], [-5.54, 8.69, 43.35], [0.02, 2.36, 41.31], [-6.59, 9.53, 41.31], [-4.37, 12.72, 41.33], [2.24, 5.56, 41.32], [-5.51, 6.36, 39.3], [-7.74, 7.95, 39.29], [-5.45, 8.78, 39.29], [-3.32, 11.88, 39.3], [2.24, 5.56, 37.26], [-4.37, 12.72, 37.26], [-6.59, 9.53, 37.28], [0.02, 2.36, 37.27], [-3.29, 9.55, 35.25], [-5.52, 11.14, 35.24], [-7.67, 5.59, 35.24], [-5.54, 8.69, 35.24], [-0.17, 2.26, 33.22], [2.07, 3.16, 33.29], [-4.33, 12.63, 33.23], [2.21, 5.56, 33.24], [-5.41, 6.7, 31.4], [-7.86, 7.87, 31.22], [-5.72, 9.09, 31.18], [-7.52, 5.49, 31.31], [1.89, 3.15, 29.24], [-0.19, 2.02, 29.15]], "largest_force_eV_per_A": 0.015}, "notes_on_the_results": {"warnings": ["Spin–orbit coupling may close or invert InGaSb₂'s gap, so its edges may be out by a few tenths of an eV.", "Cu₃NbSe₄'s bare levels, and so the dipole, are those of its partly filled plane, and may be far from a real surface's. So may the line-up, where the crystals hardly bond.", "The joined cell has rearranged, moving an atom of Se in Cu₃NbSe₄ by 1.3 Å, and another search could end elsewhere.", "Alone, the slab of Cu₃NbSe₄ has rearranged, moving an atom of Cu by 4.0 Å. Its bare levels are that slab's, and the work is measured against it.", "The joined cell is the search's own, and wasn't started again from the lower bare film, so it may not be the lowest. A lower one would have a higher work, and could have another line-up and dipole.", "The comparison with measurements had each search's own bare slabs and joined cell, so it doesn't test a work that is found this way.", "The comparison with measurements had no search of the whole zone, and took every spin–orbit shift from r²SCAN, so it doesn't test how the edges of InGaSb₂ are found here."], "why_null": "Values of interface_dipole_eV that aren't known to be sound are left out."}, "run_times": ["structure search with the learned potential PET-MAD and D3 (156 atoms): 199 s on 16 vCPUs (Intel Xeon).", "r²SCAN+rVV10 potentials and edges of a bulk crystal in our DFT code, 2 runs (4 to 8 atoms): 4 to 6 s each on 16 vCPUs (AMD EPYC).", "HSE06 band edges of a bulk crystal in our DFT code, 2 runs (4 to 8 atoms): 6 to 23 s each on 16 vCPUs (AMD EPYC).", "r²SCAN+rVV10 relaxation of a slab in our DFT code, 5 runs (60 to 156 atoms): 54 to 704 s each on 16 vCPUs (AMD EPYC, Intel Xeon).", "r²SCAN+rVV10 single point of a slab in our DFT code, 5 runs (60 to 156 atoms): 50 to 578 s each on 16 vCPUs (AMD EPYC, Intel Xeon).", "r²SCAN+rVV10 relaxation of the film that starts from the table's slab in our DFT code (96 atoms): 111 s on 16 vCPUs (Intel Xeon).", "r²SCAN+rVV10 single point of the film that starts from the table's slab in our DFT code (96 atoms): 128 s on 16 vCPUs (Intel Xeon).", "HSE06 band edges of InGaSb₂, at listed points and over the zone, in our DFT code (4 atoms): 8 s on 16 vCPUs (AMD EPYC).", "HSE06 band edges of InGaSb₂ over the zone, without and with spin–orbit coupling, each started from r²SCAN, in our DFT code (4 atoms): 70 s on 16 vCPUs (Intel Xeon).", "HSE06 band edges of Cu₃NbSe₄, at listed points and over the zone, in our DFT code (8 atoms): 19 s on 16 vCPUs (AMD EPYC)."]}